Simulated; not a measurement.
{"material": "One layer of BN on one polar layer of α-In₂Se₃-type Ga₂Se₃, in both of its polarities", "series": ["One layer of a semiconductor on one of α-In₂Se₃-type Ga₂Se₃: the semiconductor, and with it the polar layer's strain changes", "One layer of BN on one polar layer: the polar layer, and with it that layer's strain changes"], "method": "Plane-wave PAW DFT in VASP, with static nuclei and a dipole correction, for a free-standing stack. It's relaxed in r²SCAN+rVV10 at 550 eV and 6×6 k-points, and again in each of rev-vdW-DF2 and optB86b-vdW, on that method's own lattice. The cell has √7×√7 of the semiconductor, on its own lattice, over √3×√3 of the polar layer, which is strained to fit it. Their lattices are 11° apart. HSE06-D3(BJ) gives single points on the r²SCAN+rVV10 structures, at 450 eV and 3×3 k-points. Levels are generalised Kohn–Sham ones, on the mesh and the lines of symmetry, or for HSE06 on its mesh and at the main method's edges and valleys. Spin–orbit coupling is left out unless it's named, and starts with spin were tried in r²SCAN+rVV10. Each layer's type of structure is assumed, and it may never have been made in that form. In each polarity, every registry in which the layers share a threefold axis was roughly relaxed in rev-vdW-DF2, with the semiconductor as it is and turned by 60°, and all methods take the lowest. No lower symmetry was tried. The FFT grids are set by hand, so that compared runs share them, and VASP warns wherever one is under its accurate size.", "definitions": "The binding energy is against the layers alone on the same lattice, per area of one interface, and a spacing is between the facing planes of atoms. The potential's step is the electrostatic potential in the vacuum above less that below, and so is positive where the dipole points up. An electron's vacuum level is that much higher below than above. The polarisation is the dipole per area, which is ε₀ times the step. The moved electrons are those that cross the middle of a gap as the layers are put together. A layer's edge is its highest filled or lowest empty state that lies mostly on its atoms, and is null if under 70% of that state does, if it may be a nearly free state, if the filled and empty bands cross, or if none was among the calculated bands.", "known_errors": ["These junctions weren't checked against measurements. The polar layer's strain moves its band edges, and a real junction would have a moiré in its place.", "These methods' gaps, HSE06's included, are usually under a free layer's quasiparticle gap, so they can close the gap, and move charge across it, where a real junction wouldn't."], "layers_from_the_bottom": [{"layer": "α-In₂Se₃-type Ga₂Se₃", "structure": "of α-In₂Se₃'s type", "r²SCAN+rVV10": {"own_lattice_constant_A": 3.776, "strain_percent": 1.04, "size_of_its_own_step_V": 1.253}}, {"layer": "BN", "structure": "a flat honeycomb", "r²SCAN+rVV10": {"own_lattice_constant_A": 2.498, "strain_percent": 0.0, "size_of_its_own_step_V": 0.0}}], "polarities": {"its dipole towards the semiconductor, which lies on its fourfold side": {"rev-vdW-DF2's_rough_energy_in_each_registry_meV_per_A2": [0.0, 0.0, 0.0], "binding_energy_meV_per_A2": {"r²SCAN+rVV10": 14.34}, "spacing_A": {"r²SCAN+rVV10": 3.49, "rev-vdW-DF2": 3.47, "optB86b-vdW": 3.46}, "potential's_step_V": {"r²SCAN+rVV10": 1.372, "rev-vdW-DF2": 1.233, "optB86b-vdW": 1.249, "HSE06-D3(BJ)": 1.429}, "electrons_moved_up_to_the_semiconductor_1e12_per_cm2": {"r²SCAN+rVV10": [-4.91]}, "gap_eV": {"r²SCAN+rVV10": 1.373, "rev-vdW-DF2": 0.877, "rev-vdW-DF2 with spin–orbit coupling": 0.872, "optB86b-vdW": 0.909, "HSE06": 1.794}, "valence_and_conduction_edges_against_the_vacuum_above_eV": {"r²SCAN+rVV10": [-5.076, -3.703], "rev-vdW-DF2": [-4.99, -4.113], "rev-vdW-DF2 with spin–orbit coupling": [-4.979, -4.107], "optB86b-vdW": [-4.956, -4.047], "HSE06": [-5.273, -3.478]}, "their_places_in_the_common_cell's_folded_zone": {"r²SCAN+rVV10": ["0.50 of the way from Γ to K, with 100% and 0% on the layers from the bottom", "Γ, with 99% and 1% on the layers from the bottom"], "rev-vdW-DF2 with spin–orbit coupling": ["0.44 of the way from Γ to K, with 100% and 0% on the layers from the bottom", "Γ, with 99% and 1% on the layers from the bottom"], "HSE06": ["0.50 of the way from Γ to K, with 100% and 0% on the layers from the bottom", "Γ, with 99% and 1% on the layers from the bottom"]}, "alignment": {"r²SCAN+rVV10": "straddling, with the valence edge on the polar layer and the conduction edge on the polar layer", "rev-vdW-DF2": "straddling, with the valence edge on the polar layer and the conduction edge on the polar layer", "rev-vdW-DF2 with spin–orbit coupling": "straddling, with the valence edge on the polar layer and the conduction edge on the polar layer", "optB86b-vdW": "straddling, with the valence edge on the polar layer and the conduction edge on the polar layer", "HSE06": "straddling, with the valence edge on the polar layer and the conduction edge on the polar layer"}, "semiconductor's_valence_and_conduction_edges_over_the_polar_layer's_eV": {"r²SCAN+rVV10": [null, null], "rev-vdW-DF2": [null, 2.772], "rev-vdW-DF2 with spin–orbit coupling": [-1.041, 2.764], "optB86b-vdW": [null, 2.742], "HSE06": [-1.327, null]}, "semiconductor's_edges_against_the_vacuum_below_the_polar_layer_eV": {"r²SCAN+rVV10": [null, null], "rev-vdW-DF2": [null, -2.573], "rev-vdW-DF2 with spin–orbit coupling": [-7.248, -2.57], "optB86b-vdW": [null, -2.554], "HSE06": [-8.029, null]}}, "its dipole away from the semiconductor, which lies on its sixfold side": {"rev-vdW-DF2's_rough_energy_in_each_registry_meV_per_A2": [0.0, 0.01, 0.01], "binding_energy_meV_per_A2": {"r²SCAN+rVV10": 14.81}, "spacing_A": {"r²SCAN+rVV10": 3.46, "rev-vdW-DF2": 3.43, "optB86b-vdW": 3.43}, "potential's_step_V": {"r²SCAN+rVV10": -1.086, "rev-vdW-DF2": -0.874, "optB86b-vdW": -0.88, "HSE06-D3(BJ)": -1.128}, "electrons_moved_up_to_the_semiconductor_1e12_per_cm2": {"r²SCAN+rVV10": [-6.39]}, "gap_eV": {"r²SCAN+rVV10": 1.171, "rev-vdW-DF2": 0.862, "rev-vdW-DF2 with spin–orbit coupling": 0.87, "optB86b-vdW": 0.883, "HSE06": 1.8}, "valence_and_conduction_edges_against_the_vacuum_above_eV": {"r²SCAN+rVV10": [-6.063, -4.892], "rev-vdW-DF2": [-5.996, -5.134], "rev-vdW-DF2 with spin–orbit coupling": [-5.994, -5.124], "optB86b-vdW": [-5.966, -5.082], "HSE06": [-6.545, -4.745]}, "their_places_in_the_common_cell's_folded_zone": {"r²SCAN+rVV10": ["K, with 3% and 97% on the layers from the bottom", "Γ, with 100% and 0% on the layers from the bottom"], "rev-vdW-DF2 with spin–orbit coupling": ["K, with 14% and 86% on the layers from the bottom", "Γ, with 99% and 1% on the layers from the bottom"], "HSE06": ["0.50 of the way from Γ to K, with 100% and 0% on the layers from the bottom", "Γ, with 100% and 0% on the layers from the bottom"]}, "alignment": {"r²SCAN+rVV10": "staggered, with the valence edge on the semiconductor and the conduction edge on the polar layer", "rev-vdW-DF2": "staggered, with the valence edge on the semiconductor and the conduction edge on the polar layer", "rev-vdW-DF2 with spin–orbit coupling": "staggered, with the valence edge on the semiconductor and the conduction edge on the polar layer", "optB86b-vdW": "staggered, with the valence edge on the semiconductor and the conduction edge on the polar layer", "HSE06": "straddling, with the valence edge on the polar layer and the conduction edge on the polar layer"}, "semiconductor's_valence_and_conduction_edges_over_the_polar_layer's_eV": {"r²SCAN+rVV10": [0.225, 4.199], "rev-vdW-DF2": [0.024, null], "rev-vdW-DF2 with spin–orbit coupling": [0.01, null], "optB86b-vdW": [0.033, null], "HSE06": [-0.027, null]}, "semiconductor's_edges_against_the_vacuum_below_the_polar_layer_eV": {"r²SCAN+rVV10": [-4.976, 0.394], "rev-vdW-DF2": [-5.121, null], "rev-vdW-DF2 with spin–orbit coupling": [-5.124, null], "optB86b-vdW": [-5.086, null], "HSE06": [-5.443, null]}}}, "changes_as_the_dipole_turns_towards_the_semiconductor": {"energy_meV_per_A2": {"r²SCAN+rVV10": 0.47, "rev-vdW-DF2": 0.49, "optB86b-vdW": 0.42}, "methods_agree_on_the_lower_polarity": "yes", "potential's_step_V": {"r²SCAN+rVV10": 2.458, "rev-vdW-DF2": 2.107, "optB86b-vdW": 2.129, "HSE06-D3(BJ)": 2.557}, "mean_electrostatic_potential_at_the_semiconductor's_atoms_over_the_polar_layer's_V": {"r²SCAN+rVV10": 1.204, "rev-vdW-DF2": 1.02, "rev-vdW-DF2 with spin–orbit coupling": 1.016, "optB86b-vdW": 1.033, "HSE06": 1.262}, "semiconductor's_valence_edge_over_the_polar_layer's_eV": {"rev-vdW-DF2 with spin–orbit coupling": -1.051, "HSE06": -1.301, "methods_agree_on_the_sign": "yes"}}, "r²SCAN+rVV10_structure_with_the_dipole_towards_the_semiconductor": {"cell_A": [[5.7234, -3.3044, 0.0], [5.7234, 3.3044, 0.0], [0.0, 0.0, 24.0]], "fractional_positions": {"Se": "0.0000 0.0000 0.2970; 0.3333 0.0001 0.4142; 0.0000 0.0000 0.5575; 0.3333 0.3333 0.2969; 0.6667 0.3333 0.4142; 0.3333 0.3333 0.5576; 0.6667 0.6667 0.2970; 0.0001 0.6667 0.4142; 0.6667 0.6667 0.5574", "Ga": "0.6666 0.0001 0.3478; 0.3331 0.0003 0.5110; 0.0001 0.3332 0.3478; 0.6666 0.3331 0.5110; 0.3332 0.6666 0.3478; 0.0003 0.6666 0.5110", "N": "0.8095 0.9524 0.7027; 0.9524 0.2381 0.7027; 0.0951 0.5239 0.7027; 0.2381 0.8095 0.7027; 0.3810 0.0951 0.7027; 0.5239 0.3810 0.7027; 0.6667 0.6667 0.7046", "B": "0.0000 0.0000 0.7025; 0.1429 0.2857 0.7026; 0.2857 0.5714 0.7026; 0.4287 0.8570 0.7033; 0.5714 0.1429 0.7026; 0.7143 0.4287 0.7033; 0.8570 0.7143 0.7033"}}, "run_times": ["r²SCAN+rVV10 relaxation in VASP, 5 runs (2 to 5 atoms): 38 to 775 s each on 8 vCPUs (AMD EPYC).", "rev-vdW-DF2 relaxation in VASP, 3 runs (2 to 5 atoms): 56 to 254 s each on 8 vCPUs (AMD EPYC).", "rev-vdW-DF2 relaxation in VASP, 8 runs (29 atoms): 366 to 578 s each on 32 vCPUs (AMD EPYC, Intel Xeon).", "r²SCAN+rVV10 relaxation in VASP, 2 runs (29 atoms): 1,106 to 1,307 s each on 32 vCPUs (AMD EPYC, Intel Xeon).", "r²SCAN+rVV10 single point and bands in VASP, 2 runs (29 atoms): 650 to 888 s each on 32 vCPUs (AMD EPYC, Intel Xeon).", "r²SCAN+rVV10 single points in VASP (14 atoms): 539 s on 32 vCPUs (AMD EPYC).", "rev-vdW-DF2 single point and bands in VASP, 2 runs (29 atoms): 706 to 723 s each on 32 vCPUs (AMD EPYC).", "rev-vdW-DF2 single point and bands with spin–orbit coupling in VASP, 2 runs (29 atoms): 3,398 to 4,063 s each on 32 vCPUs (AMD EPYC, Intel Xeon).", "rev-vdW-DF2 single points in VASP (14 atoms): 213 s on 16 vCPUs (Intel Xeon).", "optB86b-vdW relaxation in VASP, 3 runs (2 to 5 atoms): 58 to 291 s each on 8 vCPUs (AMD EPYC).", "optB86b-vdW relaxation in VASP, 2 runs (29 atoms): 626 to 765 s each on 32 vCPUs (AMD EPYC).", "optB86b-vdW single point and bands in VASP, 2 runs (29 atoms): 522 to 653 s each on 32 vCPUs (AMD EPYC, Intel Xeon).", "optB86b-vdW single points in VASP (14 atoms): 243 s on 16 vCPUs (Intel Xeon).", "r²SCAN+rVV10 single points with spin in VASP, 2 runs (29 atoms): 2,017 to 2,289 s each on 32 vCPUs (AMD EPYC, Intel Xeon).", "r²SCAN+rVV10 single points of the layers, together and alone, in VASP, 2 runs (29 atoms): 618 to 631 s each on 32 vCPUs (AMD EPYC).", "HSE06-D3(BJ) single point in VASP, 2 runs (29 atoms): 1,375 to 1,542 s each on 32 vCPUs (AMD EPYC, Intel Xeon)."]}